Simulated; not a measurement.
{"formula": "Ho5O4(TeO3)2Cl3", "space_group": "C2/m", "property": "band gap", "method": {"name": "HSE06, without phonons or spin–orbit coupling, but for the values that name the coupling", "program": "our DFT code", "known_error": "In our tests on crystals other than halides to which it gave 4 to 6 eV, HSE06 missed 14 measured band gaps by 0.4 eV on average, nearly always too narrow, and 28 edges of absorption by as much, either way."}, "notes": ["HSE06's band edges were sought on its k-mesh, at points where the ground state's bands lie at or near their edges, and where its own levels pointed to a narrower gap. So a place that symmetry doesn't fix is usually taken from those bands, and is only rough.", "Real 4f levels can lie within the gap, and absorb light below it.", "Coordinates of k are in the reciprocal axes of the conventional cell.", "The remaining notes are on the crystal's structure and ground state.", "Ho is calculated as trivalent, with its 4f electrons held in the core, so their moment and levels are left out. Its PAW file is pslibrary's, regenerated with an added f projector that was set by agreement with VASP.", "The ground state's values with spin–orbit coupling are our DFT code's without it, plus the changes that VASP finds in r²SCAN, since our DFT code can't add it with our PAW files that hold 4f electrons in the core."], "values": {"band_gap_eV": 4.91, "gap_type": "direct", "valence_top_at": "near k = (0, 0.52, 0.49)", "conduction_bottom_at": "near k = (0, 0.52, 0.49)", "least_direct_gap_eV": 4.91, "band_gap_with_spin_orbit_eV": 4.89, "least_direct_gap_with_spin_orbit_eV": 4.89}, "structure": {"cell": {"a": 12.014, "b": 5.499, "c": 9.952, "beta": 90.57}, "sites": [["Ho", "2a", 0, 0, 0], ["Ho", "4i", 0.2891, 0, 0.9004], ["Ho", "4i", 0.4053, 0, 0.2224], ["Te", "4i", 0.0907, 0, 0.3307], ["Cl", "2d", 0, 0.5, 0.5], ["Cl", "4i", 0.1631, 0, 0.6578], ["O", "4i", 0.2391, 0, 0.294], ["O", "8j", 0.0589, 0.2453, 0.1998], ["O", "8j", 0.1441, 0.2534, 0.9426]], "relaxed_in": "r²SCAN", "starting_structure": "a guess, made by putting other elements into another crystal's structure, and relaxing or resizing it with learned potentials"}, "ground_state": {"method": "r²SCAN", "program": "our DFT code", "energy_above_hull_meV_per_atom": 0, "band_gap_eV": 3.96, "band_gap_with_spin_orbit_eV": 3.94, "magnetic_order_without_4f_moments": "none"}, "notes_on_the_results": {"notes": ["The gap with spin–orbit coupling is HSE06's, less the 0.02 eV that the coupling takes from the gap in VASP's r²SCAN on this structure. That is only an estimate. The least direct gap with it is estimated in the same way. The coupling can't be added in our DFT code, since our PAW files with 4f electrons in the core are only scalar-relativistic."]}, "run_times": {"this_property": ["Our DFT code, HSE06 single point with band energies (20 atoms, 24 k-points, bands at 8 k-points): 5.0 min on 16 vCPUs (Intel Xeon)."]}}